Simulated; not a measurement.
{"film": "amorphous In–Ga–Zn oxide (In:Ga:Zn = 5:1:3)", "defect": "an added N₂ molecule", "series": "N₂ molecules in amorphous In–Ga–Zn oxide (In:Ga:Zn = 5:1:3), from site to site", "method": "Plane-wave PAW DFT in our DFT code, at the one k-point (¼, ¼, ¼) and at the film's own fixed lattice. r²SCAN found the structures, with the middle of a smooth cutoff at 330 eV in the searches and then at 540 eV. HSE06, DD-PBE0 and HISS are single points at those structures, at 510 eV. DD-PBE0 has 1/ε∞ = 0.255 of exact exchange, by the film's calculated ε∞, and HISS is a double range-separated hybrid. An even number of electrons was relaxed without spin, and then tested for a lower magnetic state in r²SCAN, but not in the hybrids. \"HSE06, relaxed\" is no single point, but has each structure converged again in HSE06. At each charge DFT relaxed starting structures about the site. Where a first round of those gave a form of the wanted sort, with an even number of electrons, a learned potential proposed more. The lowest form of that sort was taken, which needn't be the lowest in the cell. Where hops were searched, it then settled, step by step, into any lower minimum that it reaches with its charge kept, either over less than 0.2 eV or, if that minimum is no hop away, by a way no higher than its lowest hop. The film wasn't annealed about it. Only whole, neutral N₂ was searched. The first starts lay within about 3.5 Å of the chosen O, and were followed wherever they relaxed to. No dispersion correction was added, which would lower a molecule's energy in the film. Its turning and rattling are treated as harmonic vibrations, which is crude in a wide void. A formation energy counts from the free molecule at rest. The edges are from a 2×2×2 mesh through Γ. Electrons that spread over more than a quarter of the atoms are the band's, and give no value. Atoms' charges and spins, lengths and harmonic wavenumbers are r²SCAN's, the last with all but the defect's own atoms held. A free energy adds the ideal gases, those atoms' modes and an O₂'s spin states, less the chosen O's three modes for each O of the film that those atoms include or replace, and no other change in the film's vibrations or edges. To see whether the glass itself had relaxed, each of r²SCAN's forms was undone and relaxed, which can miss a gain. A form one hop away wasn't, and may include one. It's the end of a hop that was recorded, and others may end lower. In, Ga and Zn count as bonded to O, F or N within 2.65, 2.35 and 2.5 Å, and to Cl within 0.35 more. Two anions are bonded within 2.1 Å, or 2.3 with Cl. A metal's count of O leaves out an added O₂. Its bond to O is broken or made if it passes that length by 0.15 Å on both sides. Coordinates are in Å from the middle of the defect's anions, or from the O that has most of a lone hole, as are a form's distances to the chosen site and to other forms. The film's change leaves out any atom that is added or taken out, with its bonds.", "film's_making": "The film is modelled by 6 cubic, periodic and stoichiometric cells of 168 atoms, with no surface and no hydrogen of their own. A learned potential cooled each from a melt, at 10 K/ps from 1,900 to 700 K, at no pressure. 2 more of this film's cells were dropped for beginning to crystallise. r²SCAN relaxed the cells to zero pressure, though a cube keeps a shear stress of about 1 GPa, and aged them: it put a vacancy (neutral, and +2) or a proton at each O, or a hydride beside each metal atom, relaxed, undid that and relaxed again, and kept any form that was over 0.04 eV lower with no O–O or metal–metal bond. A wider search can still find lower ones. A sputtered or ALD film isn't made so, and its structure may differ.", "known_errors": "At 30 sites of ten such defects in three compositions, r²SCAN's search was repeated with up to twice the starts and other random shakes. Of their 55 forms, 51 kept their energy within 0.05 eV. The other four differed by 0.3 to 0.5 eV (20 to 35% of r²SCAN's mean gap), two each way, so a search can miss a lower form. In cells four times as large, relaxed again in r²SCAN at the lower cutoff and with no new search, 55 formation energies moved by 0.13 eV, and 39 levels by 0.12 (root mean squares; both about 9% of that gap). Those of charged added O, of two holes and of two trapped electrons moved by up to 0.5. At the same structures, 16 r²SCAN levels differed in VASP by 0.04 eV, and 47 formation energies by 0.08 (root mean squares; 3 and 6% of that gap).", "lab_check": "No energy or level of this defect in an amorphous film was compared with a measurement, so those and their trends with composition are unchecked.", "cell": {"atoms": "In40 Ga8 Zn24 O96", "side_Å": 12.89, "film's_density_g/cm³": 6.31}, "site": "cell 1, site 89, an O that was chosen beside its cell's widest void", "cell's_gap_eV": {"r²SCAN": 1.08, "HSE06": 2.11, "DD-PBE0": 2.85, "HISS": 3.04, "HSE06, relaxed": 2.16}, "charges": [{"charge": "0", "starting_structures": "27", "it_is": "an N₂ molecule", "bonds": ["N–N at 1.098 Å"], "its_anions": [{"atom": "N", "its_metals_(and_how_many_O_each_has)": "none", "Bader_charge_e": -0.05}, {"atom": "N", "its_metals_(and_how_many_O_each_has)": "Zn at 2.40 Å (5 O)", "Bader_charge_e": -0.08}], "from_the_chosen_site_Å": 2.49, "film's_change": {"furthest_move": "Zn by 0.58 Å", "move_over_0.5_Å": "2 Zn", "bonds_broken": "2 Zn–O", "bonds_made": "2 Zn–O"}, "atoms_within_3.5_Å_xyz": "N 0.53 0.12 -0.06; N -0.53 -0.12 0.06; O 0.08 -2.22 1.18; O 0.00 0.63 -2.53; O -1.58 2.10 -0.53; O 1.00 0.84 2.35; Zn -2.00 0.52 -1.72; Zn 1.56 -2.39 -0.08; In -1.09 1.88 1.86; O -1.63 -1.70 -1.93; O 2.09 -1.35 -1.78; Zn 1.97 2.10 1.21; In 0.26 -1.04 3.03; O -1.75 0.14 2.73; O 2.92 1.58 -0.40; O 0.34 3.24 0.96; In -1.30 -3.13 -0.19; In 1.79 1.68 -2.35; In 0.22 -1.42 -3.18", "its_own_atoms'_wavenumbers_cm⁻¹": [2330, 282, 273, 244, 212, 141], "formation_energy_eV": {"r²SCAN": 1.44, "HSE06": 1.89, "DD-PBE0": 1.87, "HISS": 1.77, "HSE06, relaxed": 1.9}, "to_add_for_a_free_energy_eV": {"against": "1 bar of N₂"}}], "note_on_the_runs": "A run of rough relaxations has up to four, with the time of all and the steps of the longest.", "run_times": ["rough r²SCAN relaxations of a search, in our DFT code, 8 runs (168 to 170 atoms): 196 to 895 s each on 4 vCPUs (AMD EPYC, Intel Xeon).", "relaxations with a learned potential, and not DFT (170 atoms): 7 s on one shared H100.", "r²SCAN relaxation and single point, in our DFT code, 2 runs (168 to 170 atoms): 210 to 428 s each on 8 vCPUs (AMD EPYC).", "single points in HSE06, DD-PBE0, HISS, with the search for lower states, in our DFT code (170 atoms): 46 s on one H100.", "HSE06 relaxation and single point, in our DFT code (170 atoms): 24 s on one H100.", "r²SCAN force constants by finite differences, in our DFT code, 2 runs (168 to 170 atoms): 173 to 411 s each on 8 vCPUs (AMD EPYC).", "the molecule N₂ in each method, with its modes, in our DFT code (2 atoms): 208 s on 8 vCPUs (AMD EPYC 9755).", "rough r²SCAN relaxations of a search, in our DFT code (168 atoms): 58 s on 8 vCPUs (AMD EPYC).", "r²SCAN relaxation and single point, in our DFT code (168 atoms): 18 s on one H200.", "single points in HSE06, DD-PBE0, HISS, with the search for lower states, in our DFT code (168 atoms): 40 s on one H200.", "HSE06 relaxation and single point, in our DFT code (168 atoms): 23 s on one H200.", "single points in r²SCAN, HSE06, DD-PBE0, HISS, with the search for lower states, in our DFT code (168 atoms): 125 s on one H100.", "single points in HSE06, with the search for lower states, in our DFT code (168 atoms): 44 s on one H200."]}